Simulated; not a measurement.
{"material": "R-3m Y₂C(0001) on Fm-3m PbSe(100)", "family": "metals on semiconductors and insulators", "design": {"substrate": "PbSe", "film": "Y2C", "fit": 1}, "method": "One abrupt interface between two stoichiometric slabs in vacuum, at 0 K, with the film strained to the substrate. Indices are on the axes of each space group's standard setting. Each crystal was relaxed beforehand in r²SCAN+rVV10 in VASP. The learned potential PET-MAD ranked its faces and endings, and with D3 chose the arrangement, and but for magnetic metals and some other magnets set the film's thinning and inner displacements and each slab's far face, which DFT holds as they are. r²SCAN+rVV10 in our DFT code (PAW, 480 eV, dipole correction) relaxed up to 6 Å on each side of the interface, and the same atoms of each slab alone, for up to three pairs of endings. The values are those of the pair with the highest work of separation less the cost of its two cuts, which is the potential's less what the bare slabs gain in DFT. Band edges are those of the unstrained bulk crystals in HSE06, plus any spin–orbit shift, lined up by the atoms' potentials in each slab's middle, and followed to the interface along any field there. The spin–orbit shifts of PbSe are HSE06's own, on that build. They're how far the whole zone's edges move, against the mean potential, when the coupling is turned on.", "check_against_measurements": {"summary": "The barriers were compared with published measurements on 249 pairs, whatever face was measured and with a pair's two barriers related by its measured gap, and were 0.45 eV off for electrons and 0.53 for holes (root mean square), with the largest misses on wide gaps. Their differences between two substrates under one metal beat predicting none, though for electrons only narrowly without the gaps of over 5 eV, but those between two metals on one substrate didn't: they were 0.44 eV off against 0.38, though 70% of those measured at 0.2 eV or more had the right sign. The works were compared with those of 62 pairs, mostly from liquid drops on ceramics or glass and then raised by 28% (the median by which the solid metals' calculated surface energies exceed their liquids' measured surface tensions), and were 0.76 J/m² too high on average, most of all on nitrides, SiC and diamond, and their differences were worse than predicting none (1.04 against 0.54 J/m²). The dipole is unchecked. Where two metals' barriers were calculated to differ by 0.65 eV or more, the measured difference was typically a third of that, so a ranking of metals is the calculation's, and may not hold in real contacts. The 25 electron barriers that were calculated at 0.6 eV or less, with 1.5 eV or more for holes, were 0.5 eV too low on average. About a fifth of the library was added after this comparison: most of its magnets, ordered alloys and semimetals, every crystal of over 24 atoms, and those with Pr, Nd or a noble gas. Eleven electron barriers with those metals, seven of them Cr's, were then 0.77 eV off, or 0.43 without Cr on BN, which was 2.2 eV too low. Three more were stopped unfinished.", "properties": {"electron barrier": {"bar": "missed, with an error in a change of substrate of 0.63 eV, against a bar of 0.40 and 1.31 for predicting no change", "least_change_taken_as_resolved": "0.65 eV"}, "hole barrier": {"bar": "missed, with an error in a change of substrate of 0.80 eV, against a bar of 0.40 and 1.71 for predicting no change", "least_change_taken_as_resolved": "0.8 eV"}}, "failed": {"a barrier's change between two metals on one substrate": "an error of 0.44 eV, against a bar of 0.40 and 0.38 for predicting no change", "work of separation": "an error in a change of 1.04 J/m², against a bar of 0.45 and 0.54 for predicting no change"}}, "known_limit": "Against measurements of liquid metals on crystals with a gap, this method's works of separation did worse than predicting no change. They are those of ideal, clean faces, and can be many times the measured ones, above all on diamond, SiC and nitrides. Our DFT code often warns that a k-mesh, which is shifted off Γ, lacks the crystal's symmetry. For 107 bulk crystals with that warning, the HSE06 gaps were within 0.1 eV of VASP's. Its effect on the slabs is untested.", "warnings": ["Nothing tests how far the two crystals would react in time, or whether this interface could be grown. Other faces, endings or oxygen contents can give very different values."], "caution": "Some of these results are doubtful; see the notes after them.", "substrate": {"formula": "PbSe", "space_group": "Fm-3m", "lattice_lengths_A": [6.145, 6.145, 6.145], "face": "(100)", "cells_in_the_ending": 1, "outer_planes_before_relaxing": "PbSe, PbSe at 3.1 Å", "on_the_relaxed_bare_face": "each element's outermost atom lies at a depth of 0.0 Å for Se and 0.1 Å for Pb", "hse06_gap_eV": 0.15, "r2scan_rvv10_gap_without_spin_orbit_coupling_eV": 0.57, "spin_orbit_coupling_included": true, "bare_ionisation_energy_eV": 4.52, "bare_electron_affinity_eV": 4.36}, "film": {"formula": "Y2C", "space_group": "R-3m", "lattice_lengths_A": [3.61, 3.61, 18.305], "face": "(0001)", "cells_in_the_ending": 1, "outer_planes_before_relaxing": "Y, C at 1.3 Å, Y at 2.7 Å", "on_the_relaxed_bare_face": "each element's outermost atom lies at a depth of 0.0 Å for Y and 1.2 Å for C", "note": "The lattice lengths are the unstrained crystal's, and the bare levels the strained film's.", "bare_work_function_eV": null}, "fit": "5 cells of Y₂C(0001) on 3 of PbSe(100), with [10-10] along [001], in 56.6 Å² and 78 atoms; the film is strained by +2.1% and −1.7% in the plane and +0.1% along its normal", "values": {"electron_barrier_eV": 0.17, "hole_barrier_eV": -0.01, "work_of_separation_J_per_m2": 2.16, "shortest_distance_across_A": 2.82, "interface_dipole_eV": null}, "standard_errors": {"electron_barrier_eV": 0.2, "hole_barrier_eV": 0.2, "interface_dipole_eV": null}, "definitions": {"electron_barrier_eV": "The substrate's conduction edge less the Fermi level.", "hole_barrier_eV": "The Fermi level less the substrate's valence edge.", "work_of_separation_J_per_m2": "The energy to part the interface into two relaxed slabs, with the film still strained.", "shortest_distance_across_A": "The shortest distance between an atom of the substrate and one of the film.", "interface_dipole_eV": "How far joining raises the film's levels against the substrate's, from where a common vacuum level puts them.", "standard_errors": "Rough allowances for tied endings, a field in a slab, charge in r²SCAN's bands or a semimetal's gap on the k-mesh. They aren't statistical, and leave out the method's own error."}, "search": ["the learned potential PET-MAD, with D3's dispersion, relaxed 32 placings, and has a work of separation of 2.10 J/m² for this one", "PbSe ends, before relaxing and in one cell of its face, in PbSe, PbSe at 3.1 Å", "Y₂C ends, before relaxing and in one cell of its face, in Y, C at 1.3 Å, Y at 2.7 Å"], "other_endings": [], "bonding": "shortest distance across 2.82 Å (Y–Se, the film's atom first); contacts within 1.17 times their covalent radii and 0.7 Å of both atoms' shortest: Y–Se 15.9 per nm² at 2.82–3.33 Å, Y–Pb 8.8 per nm² at 3.37–3.56 Å", "structure": {"cell_A": [[4.345, 4.345, 0.0], [-8.69, 4.345, 0.0], [0.0, 0.0, 48.0]], "symbols": "Pb Se Pb Se Pb Se Pb Se Pb Se Pb Se Pb Se Pb Se Pb Se Pb Se Pb Se Pb Se Pb Se Pb Se Pb Se Pb Se Pb Se Pb Se Pb Se Pb Se Pb Se Pb Se Pb Se Pb Se Y C Y Y C Y Y C Y Y C Y Y C Y Y C Y Y C Y Y C Y Y C Y Y C Y", "substrate_atoms": 48, "positions_from_the_learned_potential_A": [[-2.18, 6.52, 7.41], [-4.35, 4.34, 7.38], [-4.35, 4.34, 10.28], [-2.18, 6.51, 10.29], [-2.17, 6.52, 13.49], [-4.35, 4.35, 13.49], [-4.35, 4.35, 16.56], [-2.17, 6.52, 16.56], [-2.17, 6.52, 19.64], [-4.35, 4.35, 19.64], [-4.35, 4.35, 22.71], [-2.17, 6.52, 22.71], [-2.16, 6.63, 25.77], [-4.33, 4.28, 25.68], [-2.28, 7.42, 29.01], [-4.75, 5.21, 29.61], [2.17, 2.17, 7.41], [-4.35, 8.68, 7.38], [4.34, 4.34, 10.28], [2.17, 2.17, 10.29], [2.17, 2.17, 13.49], [0.0, 0.0, 13.49], [0.0, 0.0, 16.56], [2.17, 2.17, 16.56], [2.17, 2.17, 19.64], [0.0, 0.0, 19.64], [0.0, 0.0, 22.71], [2.17, 2.17, 22.71], [2.15, 2.24, 25.76], [-4.35, 8.62, 25.73], [2.15, 3.14, 28.94], [-0.19, 1.47, 29.67], [-2.18, 2.17, 7.41], [-0.0, 4.34, 7.38], [-0.0, 4.34, 10.28], [-2.18, 2.17, 10.29], [-2.17, 2.17, 13.49], [0.0, 4.35, 13.49], [0.0, 4.35, 16.56], [-2.17, 2.17, 16.56], [-2.17, 2.17, 19.64], [0.0, 4.35, 19.64], [0.0, 4.35, 22.71], [-2.17, 2.17, 22.71], [-2.2, 2.23, 25.73], [-0.01, 4.27, 25.7], [-2.38, 3.26, 28.87], [0.12, 5.47, 29.65], [-1.0, 3.86, 40.62], [-3.03, 4.44, 39.33], [-2.44, 2.42, 37.94], [-2.97, 4.43, 34.51], [-2.41, 2.43, 33.16], [-0.9, 3.84, 31.79], [-3.61, 6.47, 40.62], [-5.64, 7.05, 39.33], [-5.05, 5.03, 37.94], [-5.63, 7.08, 34.51], [-5.01, 5.04, 33.29], [-3.59, 6.49, 31.9], [-4.48, 2.99, 40.62], [-6.51, 3.58, 39.33], [-1.58, 5.9, 37.94], [-6.47, 3.57, 34.52], [-1.54, 5.89, 33.18], [-4.44, 3.05, 31.8], [2.47, 4.73, 40.62], [0.45, 5.31, 39.33], [1.03, 3.29, 37.94], [0.48, 5.32, 34.48], [1.07, 3.29, 33.16], [2.49, 4.8, 31.79], [-7.08, 5.6, 40.62], [-0.42, 1.84, 39.33], [-4.18, 8.5, 37.94], [-0.38, 1.84, 34.48], [-4.16, 8.51, 33.19], [-6.99, 5.58, 31.8]], "relaxed_positions_A": [[-2.18, 6.52, 7.41], [-4.35, 4.34, 7.38], [-4.35, 4.34, 10.28], [-2.18, 6.51, 10.29], [-2.17, 6.52, 13.49], [-4.35, 4.35, 13.49], [-4.35, 4.35, 16.56], [-2.17, 6.52, 16.56], [-2.17, 6.52, 19.64], [-4.35, 4.35, 19.64], [-4.35, 4.35, 22.71], [-2.17, 6.52, 22.71], [-2.12, 6.53, 25.71], [-4.36, 4.29, 25.71], [-2.26, 7.52, 28.95], [-4.72, 5.32, 29.61], [2.17, 2.17, 7.41], [-4.35, 8.68, 7.38], [4.34, 4.34, 10.28], [2.17, 2.17, 10.29], [2.17, 2.17, 13.49], [0.0, 0.0, 13.49], [0.0, 0.0, 16.56], [2.17, 2.17, 16.56], [2.17, 2.17, 19.64], [0.0, 0.0, 19.64], [0.0, 0.0, 22.71], [2.17, 2.17, 22.71], [2.18, 2.12, 25.68], [-4.37, 8.63, 25.75], [2.06, 3.2, 28.84], [-0.2, 1.44, 29.65], [-2.18, 2.17, 7.41], [-0.0, 4.34, 7.38], [-0.0, 4.34, 10.28], [-2.18, 2.17, 10.29], [-2.17, 2.17, 13.49], [0.0, 4.35, 13.49], [0.0, 4.35, 16.56], [-2.17, 2.17, 16.56], [-2.17, 2.17, 19.64], [0.0, 4.35, 19.64], [0.0, 4.35, 22.71], [-2.17, 2.17, 22.71], [-2.16, 2.13, 25.67], [-0.02, 4.28, 25.73], [-2.39, 3.28, 28.8], [0.04, 5.5, 29.63], [-0.91, 3.85, 40.57], [-2.94, 4.43, 39.28], [-2.36, 2.41, 37.9], [-2.97, 4.44, 34.49], [-2.42, 2.44, 33.16], [-0.87, 3.86, 31.77], [-3.52, 6.45, 40.57], [-5.55, 7.04, 39.28], [-4.96, 5.01, 37.9], [-5.62, 7.09, 34.49], [-4.99, 5.06, 33.27], [-3.56, 6.51, 31.89], [-4.39, 2.98, 40.57], [-6.42, 3.56, 39.28], [-1.49, 5.88, 37.9], [-6.46, 3.59, 34.49], [-1.53, 5.9, 33.17], [-4.43, 3.08, 31.77], [2.56, 4.72, 40.57], [0.53, 5.3, 39.28], [1.12, 3.27, 37.9], [0.49, 5.33, 34.46], [1.08, 3.29, 33.17], [2.5, 4.84, 31.77], [-7.0, 5.59, 40.57], [-0.33, 1.82, 39.28], [-4.09, 8.49, 37.9], [-0.38, 1.85, 34.46], [-4.15, 8.53, 33.17], [-6.97, 5.6, 31.77]], "largest_force_eV_per_A": 0.028}, "notes_on_the_results": {"warnings": ["Spin–orbit coupling may close or invert PbSe's gap, so its edges may be out by a few tenths of an eV.", "The Fermi level has reached r²SCAN's own valence band, whose carriers hold it back, so the barriers are less sure. The edges are read just behind the relaxed atoms.", "A negative barrier's size isn't reliable, since the edges were corrected after the charge had settled, and the k-mesh misses the band's extremum. It means that there is little or no barrier, and that the other is about the gap.", "The joined cell has rearranged, moving an atom of Se in PbSe by 4.2 Å, and another search could end elsewhere.", "The comparison with measurements had no search of the whole zone, and took every spin–orbit shift from r²SCAN, so it doesn't test how the edges of PbSe are found here."], "why_null": "Values of bare_work_function_eV and interface_dipole_eV that aren't known to be sound are left out."}, "run_times": ["structure search with the learned potential PET-MAD and D3 (78 atoms): 139 s on 16 vCPUs (AMD EPYC).", "r²SCAN+rVV10 potentials and edges of a bulk crystal in our DFT code (2 atoms): 4 s on 16 vCPUs (AMD EPYC).", "HSE06 band edges of a bulk crystal in our DFT code (2 atoms): 6 s on 16 vCPUs (AMD EPYC).", "r²SCAN+rVV10 relaxation of a slab in our DFT code, 2 runs (48 to 78 atoms): 38 to 211 s each on 16 vCPUs (AMD EPYC, Intel Xeon).", "r²SCAN+rVV10 single point of a slab in our DFT code, 2 runs (48 to 78 atoms): 172 to 194 s each on 16 vCPUs (Intel Xeon).", "r²SCAN+rVV10 relaxation of a slab in our DFT code (30 atoms): 135 s on 16 vCPUs (Intel Xeon).", "r²SCAN+rVV10 single point of a slab in our DFT code (30 atoms): 80 s on 16 vCPUs (Intel Xeon).", "HSE06 band edges of PbSe, at listed points and over the zone, in our DFT code (2 atoms): 9 s on 16 vCPUs (Intel Xeon).", "HSE06 band edges of PbSe over the zone, without and with spin–orbit coupling, each started from r²SCAN, in our DFT code (2 atoms): 41 s on 16 vCPUs (Intel Xeon)."]}